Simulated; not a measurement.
{"formula": "RaGa2SiS6", "space_group": "P1", "property": "effective masses", "method": {"name": "r²SCAN without spin–orbit coupling or phonons, as the bare bands' conductivity masses, averaged over each edge's carriers at 300 K", "program": "The DFT code and BoltzTraP2 26.3.1", "known_error": "In our tests against HSE06 with spin–orbit coupling, r²SCAN's mean masses were 8% off for the electrons of 12 semiconductors and 13% off for the holes of nine, which were mostly too light."}, "notes": ["A carrier's mass is the harmonic mean over directions.", "The distance to the next band is the least at one k-point, among the states within 0.1 eV of the edge.", "Coordinates of k are in the reciprocal axes of the conventional cell.", "The remaining notes are on the crystal's structure and ground state.", "Nearly all the compounds of Ra from which the hull is built are copies of like elements' compounds, so a missing competing phase is likelier than usual.", "The gap in r²SCAN is typically 20 to 30% too narrow, by our tests."], "values": {"electron_mass_mₑ": 0.52, "electron_masses_by_direction_mₑ": {"at 16° from the normal to the ac plane": 0.29, "at 19° from c": 0.79, "at 19° from the normal to the bc plane": 0.94}, "electron_density_of_states_mass_mₑ": 0.56, "effective_density_of_conduction_states_at_300_K_per_cm3": 1.1e+19, "conduction_bottom_at": "zone-boundary point k = (0, 0.5, −0.5)", "distance_to_the_next_conduction_band_eV": 0.36, "hole_mass_mₑ": 2.2, "hole_masses_by_direction_mₑ": {"at 18° from [111]": 1.2, "at 9° from [10−1]": 3.6, "at 12° from [1−11]": 4.4}, "hole_density_of_states_mass_mₑ": 4.4, "effective_density_of_valence_states_at_300_K_per_cm3": 2.3e+20, "valence_top_at": "near k = (0.27, 0.27, 0.24)", "distance_to_the_next_valence_band_eV": 0.13}, "structure": {"cell": {"a": 6.228, "b": 6.292, "c": 6.444, "alpha": 99.58, "beta": 103.38, "gamma": 98.5}, "sites": [["Ra", "1a", 0, 0, 0], ["Ga", "1a", 0.5281, 0.3821, 0.8144], ["Ga", "1a", 0.7871, 0.5234, 0.4082], ["Si", "1a", 0.3712, 0.8065, 0.5467], ["S", "1a", 0.113, 0.5873, 0.2927], ["S", "1a", 0.2489, 0.1081, 0.575], ["S", "1a", 0.4212, 0.7179, 0.856], ["S", "1a", 0.5669, 0.2576, 0.1287], ["S", "1a", 0.6758, 0.8557, 0.4517], ["S", "1a", 0.8633, 0.4341, 0.7385]], "relaxed_in": "r²SCAN", "starting_structure": "a guess, made by putting other elements into another crystal's structure, with its cell estimated from like compounds, by learned potentials and a fit to DFT's volumes"}, "ground_state": {"method": "r²SCAN", "program": "dft", "energy_above_hull_meV_per_atom": 0, "magnetic_order": "none"}, "run_times": {"this_property": ["r²SCAN single point with band energies, 5 runs (10 atoms, 48 k-points): from 19 s (bands at 123 k-points) to 52 s (bands at 320 k-points) on 16 vCPUs (Intel Xeon), summing to 3.0 min.", "r²SCAN single point with band energies (10 atoms, 48 k-points, bands at 1 k-point): 21 s on 4 vCPUs (Intel Xeon).", "BoltzTraP2, band interpolation and Boltzmann transport (10 atoms, 5 bands, 641 irreducible k-points): 7 s on 4 vCPUs (Intel Xeon).", "Together these used 49 vCPU-minutes."]}}